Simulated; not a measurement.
{"series": "On CuCl₂(001), one Cu atom takes 1 of a neutral base", "what_changes": "the ligand", "about": "These values are gathered from the members' own records, and the series may have further members that aren't given here. A pair of members is compared in the methods that have both. The methods disagree on it if two put it in opposite orders, each by more than any stated margin, and it's otherwise too close to tell if one is within that margin. Signs are counted likewise. A percentage is null where the mean size is within the margin. Agreement between methods doesn't show that they're right.", "quantities": [{"quantity": "the energy to take up the last ligand, in eV", "methods_and_checks": ["A model of a step in thermal atomic layer etching. Materials and reagents are varied systematically, so this pair needn't be a known or workable etch. Each value is the energy of its equation's right side less the left, so a large positive one is a very unfavourable step. What isn't in square brackets is a gas. Each gas is the one written molecule, though some would condense or form dimers, as those of Al and Ga do strongly. Plane-wave PAW DFT, with no zero-point terms. Learned potentials proposed the structures, r²SCAN+rVV10 converged them, and any other method is a single point on those. RPBE has no dispersion term, so can put a state that dispersion binds, as it does a large adsorbed molecule, far too high. This sort of step hasn't been checked against measurements on surfaces. With two or more ligands on the atom, one search alone can miss a far lower form. "], "members": [{"member": "CH₃CN", "note": "[surface] + CH₃CN → [Cu with 1 CH₃CN]. In r²SCAN+rVV10 another spin of the surface lies within 0.3 eV, which the other methods didn't calculate and may prefer. With 1 CH₃CN, the Cu atom has moved 2.1 Å from its site, and is already partly removed. In r²SCAN+rVV10 the last CH₃CN's uptake costs energy. Only forms that hold it on this Cu atom were counted, so that state may be a forced one, whose energy includes the cost of opening the site, or a lower form was missed. The bonds that tie the atom to the surface fall from 4 to 3. By a learned potential, the surface with 1 CH₃CN on its Cu atom is metastable by about 0.3 eV. RPBE and rev-vdW-DF2 are less sure here. Its own record lists a doubt.", "r²SCAN+rVV10": 0.22, "HSE06-D3(BJ)": 0.48, "rev-vdW-DF2": -0.3, "RPBE": 0.31}, {"member": "CNCH₃", "note": "[surface] + CNCH₃ → [Cu with 1 CNCH₃]. In r²SCAN+rVV10 another spin of the surface lies within 0.3 eV, which the other methods didn't calculate and may prefer. With 1 CNCH₃, the Cu atom has moved 2.1 Å from its site, and is already partly removed. In the surface with 1 CNCH₃ on its Cu atom, the gap has all but closed in r²SCAN+rVV10, and the methods can differ much over that. RPBE and rev-vdW-DF2 are less sure here. Its own record lists a doubt.", "r²SCAN+rVV10": -0.3, "HSE06-D3(BJ)": 0.17, "rev-vdW-DF2": -1.22, "RPBE": -0.54}, {"member": "CO", "note": "[surface] + CO → [Cu with 1 CO]. In r²SCAN+rVV10 another spin of the surface lies within 0.3 eV, which the other methods didn't calculate and may prefer. In r²SCAN+rVV10 the last CO's uptake costs energy. Only forms that hold it on this Cu atom were counted, so that state may be a forced one, whose energy includes the cost of opening the site, or a lower form was missed. HSE06-D3(BJ), RPBE and rev-vdW-DF2 are less sure here.", "r²SCAN+rVV10": 0.53, "HSE06-D3(BJ)": 0.73}, {"member": "DME", "note": "[surface] + DME → [Cu with 1 DME]. DME is 1,2-dimethoxyethane. By a learned potential, the surface with 1 DME on its Cu atom is metastable by about 0.6 eV. HSE06-D3(BJ), RPBE and rev-vdW-DF2 are less sure here.", "r²SCAN+rVV10": 0.1, "HSE06-D3(BJ)": 0.23, "rev-vdW-DF2": 0.12, "RPBE": 0.91}, {"member": "NH₃", "note": "[surface] + NH₃ → [Cu with 1 NH₃]. RPBE and rev-vdW-DF2 are less sure here.", "r²SCAN+rVV10": -0.19, "HSE06-D3(BJ)": -0.09, "rev-vdW-DF2": -0.17, "RPBE": 0.13}, {"member": "NMe₃", "note": "[surface] + NMe₃ → [Cu with 1 NMe₃]. NMe₃ is trimethylamine. By a learned potential, the surface with 1 NMe₃ on its Cu atom is metastable by about 0.2 eV. RPBE and rev-vdW-DF2 are less sure here.", "HSE06-D3(BJ)": -0.29, "RPBE": 0.35}, {"member": "N₂H₄", "note": "[surface] + N₂H₄ → [Cu with 1 N₂H₄]. HSE06-D3(BJ), RPBE and rev-vdW-DF2 are less sure here.", "r²SCAN+rVV10": -0.5, "HSE06-D3(BJ)": -0.29, "rev-vdW-DF2": -0.76, "RPBE": -0.02}, {"member": "PEt₃", "note": "[surface] + PEt₃ → [Cu with 1 PEt₃]. PEt₃ is triethylphosphine. By a learned potential, the surface with 1 PEt₃ on its Cu atom is metastable by about 0.7 eV. HSE06-D3(BJ), RPBE and rev-vdW-DF2 are less sure here.", "r²SCAN+rVV10": -1.03, "HSE06-D3(BJ)": -0.99, "rev-vdW-DF2": -1.51, "RPBE": -0.06}, {"member": "PF₃", "note": "[surface] + PF₃ → [Cu with 1 PF₃]. In r²SCAN+rVV10 the last PF₃'s uptake costs energy. Only forms that hold it on this Cu atom were counted, so that state may be a forced one, whose energy includes the cost of opening the site, or a lower form was missed. RPBE and rev-vdW-DF2 are less sure here.", "r²SCAN+rVV10": 0.34, "HSE06-D3(BJ)": 0.52, "rev-vdW-DF2": 0.41, "RPBE": 0.81}, {"member": "PMe₃", "note": "[surface] + PMe₃ → [Cu with 1 PMe₃]. PMe₃ is trimethylphosphine. By a learned potential, the surface with 1 PMe₃ on its Cu atom is metastable by about 1.1 eV. HSE06-D3(BJ), RPBE and rev-vdW-DF2 are less sure here.", "r²SCAN+rVV10": -0.89, "HSE06-D3(BJ)": -0.83, "rev-vdW-DF2": -1.29, "RPBE": -0.17}, {"member": "SMe₂", "note": "[surface] + SMe₂ → [Cu with 1 SMe₂]. SMe₂ is dimethyl sulfide. By a learned potential, the surface with 1 SMe₂ on its Cu atom is metastable by about 0.3 eV. HSE06-D3(BJ), RPBE and rev-vdW-DF2 are less sure here.", "r²SCAN+rVV10": -0.29, "HSE06-D3(BJ)": -0.17, "rev-vdW-DF2": -0.6, "RPBE": 0.33}, {"member": "THF", "note": "One of its states wasn't found as a sound minimum, though it may have one."}, {"member": "TMEDA", "note": "[surface] + TMEDA → [Cu with 1 TMEDA]. With 1 TMEDA, the Cu atom has moved 2.6 Å from its site, and is already partly removed. TMEDA is tetramethylethylenediamine. By a learned potential, the surface with 1 TMEDA on its Cu atom is metastable by about 0.3 eV. HSE06-D3(BJ), RPBE and rev-vdW-DF2 are less sure here.", "r²SCAN+rVV10": -0.8, "HSE06-D3(BJ)": -0.68, "rev-vdW-DF2": -1.22, "RPBE": 0.34}, {"member": "dmpe", "note": "[surface] + dmpe → [Cu with 1 dmpe]. With 1 dmpe, the Cu atom has moved 2.5 Å from its site, and is already partly removed. dmpe is 1,2-bis(dimethylphosphino)ethane. By a learned potential, the surface with 1 dmpe on its Cu atom is metastable by about 1.5 eV. HSE06-D3(BJ), RPBE and rev-vdW-DF2 are less sure here.", "r²SCAN+rVV10": -1.63, "HSE06-D3(BJ)": -1.6, "rev-vdW-DF2": -2.05, "RPBE": -0.51}, {"member": "en", "note": "[surface] + en → [Cu with 1 en]. With 1 en, the Cu atom has moved 2.4 Å from its site, and is already partly removed. en is ethylenediamine. HSE06-D3(BJ), RPBE and rev-vdW-DF2 are less sure here.", "r²SCAN+rVV10": -0.99, "HSE06-D3(BJ)": -0.89, "rev-vdW-DF2": -1.44, "RPBE": -0.22}, {"member": "py", "note": "[surface] + pyridine → [Cu with 1 py]. py is pyridine. By a learned potential, the surface with 1 py on its Cu atom is metastable by about 0.3 eV. RPBE and rev-vdW-DF2 are less sure here.", "r²SCAN+rVV10": -0.33, "HSE06-D3(BJ)": -0.26, "rev-vdW-DF2": -0.33, "RPBE": 0.25}]}, {"quantity": "the energy for the atom to leave with its ligands, in eV", "methods_and_checks": ["A model of a step in thermal atomic layer etching. Materials and reagents are varied systematically, so this pair needn't be a known or workable etch. Each value is the energy of its equation's right side less the left, so a large positive one is a very unfavourable step. What isn't in square brackets is a gas. Each gas is the one written molecule, though some would condense or form dimers, as those of Al and Ga do strongly. Plane-wave PAW DFT, with no zero-point terms. Learned potentials proposed the structures, r²SCAN+rVV10 converged them, and any other method is a single point on those. RPBE has no dispersion term, so can put a state that dispersion binds, as it does a large adsorbed molecule, far too high. This sort of step hasn't been checked against measurements on surfaces. With two or more ligands on the atom, one search alone can miss a far lower form. "], "members": [{"member": "CH₃CN", "note": "[Cu with 1 CH₃CN] → [vacancy] + CuCl₂(CH₃CN). In r²SCAN+rVV10 another spin of the surface lies within 0.3 eV, which the other methods didn't calculate and may prefer. With 1 CH₃CN, the Cu atom has moved 2.1 Å from its site, and is already partly removed. In r²SCAN+rVV10 the last CH₃CN's uptake costs energy. Only forms that hold it on this Cu atom were counted, so that state may be a forced one, whose energy includes the cost of opening the site, or a lower form was missed. The bonds that tie the atom to the surface fall from 4 to 3. By a learned potential, the surface with 1 CH₃CN on its Cu atom is metastable by about 0.3 eV. HSE06-D3(BJ), RPBE and rev-vdW-DF2 are less sure here. Its own record lists a doubt.", "r²SCAN+rVV10": 2.37, "HSE06-D3(BJ)": 2.25, "rev-vdW-DF2": 2.36, "RPBE": 0.43}, {"member": "CNCH₃", "note": "[Cu with 1 CNCH₃] → [vacancy] + CuCl₂(CNCH₃). In r²SCAN+rVV10 another spin of the surface lies within 0.3 eV, which the other methods didn't calculate and may prefer. With 1 CNCH₃, the Cu atom has moved 2.1 Å from its site, and is already partly removed. In the surface with 1 CNCH₃ on its Cu atom, the gap has all but closed in r²SCAN+rVV10, and the methods can differ much over that. HSE06-D3(BJ), RPBE and rev-vdW-DF2 are less sure here. Its own record lists a doubt.", "r²SCAN+rVV10": 2.44, "HSE06-D3(BJ)": 2.2, "rev-vdW-DF2": 2.8, "RPBE": 0.78}, {"member": "CO", "note": "[Cu with 1 CO] → [vacancy] + CuCl₂(CO). In r²SCAN+rVV10 another spin of the surface lies within 0.3 eV, which the other methods didn't calculate and may prefer. In r²SCAN+rVV10 the last CO's uptake costs energy. Only forms that hold it on this Cu atom were counted, so that state may be a forced one, whose energy includes the cost of opening the site, or a lower form was missed. HSE06-D3(BJ), RPBE and rev-vdW-DF2 are less sure here.", "r²SCAN+rVV10": 2.24, "HSE06-D3(BJ)": 2.37}, {"member": "DME", "note": "[Cu with 1 DME] → [vacancy] + CuCl₂(DME). By a learned potential, the surface with 1 DME on its Cu atom is metastable by about 0.6 eV. HSE06-D3(BJ), RPBE and rev-vdW-DF2 are less sure here.", "r²SCAN+rVV10": 2.29, "HSE06-D3(BJ)": 2.34, "rev-vdW-DF2": 1.9, "RPBE": 0.11}, {"member": "NH₃", "note": "[Cu with 1 NH₃] → [vacancy] + CuCl₂(NH₃). HSE06-D3(BJ), RPBE and rev-vdW-DF2 are less sure here.", "r²SCAN+rVV10": 2.41, "HSE06-D3(BJ)": 2.42, "rev-vdW-DF2": 1.9, "RPBE": 0.28}, {"member": "NMe₃", "note": "[Cu with 1 NMe₃] → [vacancy] + CuCl₂(NMe₃). By a learned potential, the surface with 1 NMe₃ on its Cu atom is metastable by about 0.2 eV. HSE06-D3(BJ), RPBE and rev-vdW-DF2 are less sure here.", "r²SCAN+rVV10": 2.42, "HSE06-D3(BJ)": 2.47, "rev-vdW-DF2": 1.96, "RPBE": 0.07}, {"member": "N₂H₄", "note": "[Cu with 1 N₂H₄] → [vacancy] + CuCl₂(N₂H₄). HSE06-D3(BJ), RPBE and rev-vdW-DF2 are less sure here.", "r²SCAN+rVV10": 2.53, "HSE06-D3(BJ)": 2.53, "rev-vdW-DF2": 2.28, "RPBE": 0.29}, {"member": "PEt₃", "note": "[Cu with 1 PEt₃] → [vacancy] + CuCl₂(PEt₃). By a learned potential, the surface with 1 PEt₃ on its Cu atom is metastable by about 0.7 eV. HSE06-D3(BJ), RPBE and rev-vdW-DF2 are less sure here.", "r²SCAN+rVV10": 2.49, "HSE06-D3(BJ)": 2.65, "rev-vdW-DF2": 2.48, "RPBE": -0.09}, {"member": "PF₃", "note": "[Cu with 1 PF₃] → [vacancy] + CuCl₂(PF₃). In r²SCAN+rVV10 the last PF₃'s uptake costs energy. Only forms that hold it on this Cu atom were counted, so that state may be a forced one, whose energy includes the cost of opening the site, or a lower form was missed. HSE06-D3(BJ), RPBE and rev-vdW-DF2 are less sure here.", "r²SCAN+rVV10": 2.36, "HSE06-D3(BJ)": 2.47, "rev-vdW-DF2": 1.85}, {"member": "PMe₃", "note": "[Cu with 1 PMe₃] → [vacancy] + CuCl₂(PMe₃). By a learned potential, the surface with 1 PMe₃ on its Cu atom is metastable by about 1.1 eV. HSE06-D3(BJ), RPBE and rev-vdW-DF2 are less sure here.", "r²SCAN+rVV10": 2.49, "HSE06-D3(BJ)": 2.63, "rev-vdW-DF2": 2.4, "RPBE": 0.07}, {"member": "SMe₂", "note": "[Cu with 1 SMe₂] → [vacancy] + CuCl₂(SMe₂). By a learned potential, the surface with 1 SMe₂ on its Cu atom is metastable by about 0.3 eV. HSE06-D3(BJ), RPBE and rev-vdW-DF2 are less sure here.", "r²SCAN+rVV10": 2.44, "HSE06-D3(BJ)": 2.52, "rev-vdW-DF2": 2.22, "RPBE": 0.09}, {"member": "THF", "note": "One of its states wasn't found as a sound minimum, though it may have one."}, {"member": "TMEDA", "note": "[Cu with 1 TMEDA] → [vacancy] + CuCl₂(TMEDA). With 1 TMEDA, the Cu atom has moved 2.6 Å from its site, and is already partly removed. By a learned potential, the surface with 1 TMEDA on its Cu atom is metastable by about 0.3 eV. HSE06-D3(BJ), RPBE and rev-vdW-DF2 are less sure here.", "r²SCAN+rVV10": 2.34, "HSE06-D3(BJ)": 2.45, "rev-vdW-DF2": 2.36, "RPBE": -0.03}, {"member": "dmpe", "note": "[Cu with 1 dmpe] → [vacancy] + CuCl₂(dmpe). With 1 dmpe, the Cu atom has moved 2.5 Å from its site, and is already partly removed. By a learned potential, the surface with 1 dmpe on its Cu atom is metastable by about 1.5 eV. HSE06-D3(BJ), RPBE and rev-vdW-DF2 are less sure here.", "r²SCAN+rVV10": 2.84, "HSE06-D3(BJ)": 3.02, "rev-vdW-DF2": 2.84, "RPBE": 0.29}, {"member": "en", "note": "[Cu with 1 en] → [vacancy] + CuCl₂(en). With 1 en, the Cu atom has moved 2.4 Å from its site, and is already partly removed. HSE06-D3(BJ), RPBE and rev-vdW-DF2 are less sure here.", "r²SCAN+rVV10": 2.63, "HSE06-D3(BJ)": 2.68, "rev-vdW-DF2": 2.67, "RPBE": 0.39}, {"member": "py", "note": "[Cu with 1 py] → [vacancy] + CuCl₂(py). By a learned potential, the surface with 1 py on its Cu atom is metastable by about 0.3 eV. HSE06-D3(BJ), RPBE and rev-vdW-DF2 are less sure here.", "r²SCAN+rVV10": 2.39, "HSE06-D3(BJ)": 2.42, "rev-vdW-DF2": 1.91, "RPBE": 0.12}]}, {"quantity": "the energy of the whole removal from this site, in eV", "methods_and_checks": ["A model of a step in thermal atomic layer etching. Materials and reagents are varied systematically, so this pair needn't be a known or workable etch. Each value is the energy of its equation's right side less the left, so a large positive one is a very unfavourable step. What isn't in square brackets is a gas. Each gas is the one written molecule, though some would condense or form dimers, as those of Al and Ga do strongly. Plane-wave PAW DFT, with no zero-point terms. Learned potentials proposed the structures, r²SCAN+rVV10 converged them, and any other method is a single point on those. RPBE has no dispersion term, so can put a state that dispersion binds, as it does a large adsorbed molecule, far too high. This sort of step hasn't been checked against measurements on surfaces. With two or more ligands on the atom, one search alone can miss a far lower form. "], "members": [{"member": "CH₃CN", "note": "[surface] + CH₃CN → [vacancy] + CuCl₂(CH₃CN). HSE06-D3(BJ), RPBE and rev-vdW-DF2 are less sure here. Its own record lists a doubt.", "r²SCAN+rVV10": 2.59, "HSE06-D3(BJ)": 2.73, "rev-vdW-DF2": 2.06, "RPBE": 0.74}, {"member": "CNCH₃", "note": "[surface] + CNCH₃ → [vacancy] + CuCl₂(CNCH₃). HSE06-D3(BJ), RPBE and rev-vdW-DF2 are less sure here. Its own record lists a doubt.", "r²SCAN+rVV10": 2.14, "HSE06-D3(BJ)": 2.37, "rev-vdW-DF2": 1.57, "RPBE": 0.24}, {"member": "CO", "note": "[surface] + CO → [vacancy] + CuCl₂(CO). HSE06-D3(BJ), RPBE and rev-vdW-DF2 are less sure here.", "r²SCAN+rVV10": 2.77, "HSE06-D3(BJ)": 3.1, "rev-vdW-DF2": 2.16, "RPBE": 0.81}, {"member": "DME", "note": "[surface] + DME → [vacancy] + CuCl₂(DME). HSE06-D3(BJ), RPBE and rev-vdW-DF2 are less sure here.", "r²SCAN+rVV10": 2.39, "HSE06-D3(BJ)": 2.57, "rev-vdW-DF2": 2.02, "RPBE": 1.02}, {"member": "NH₃", "note": "[surface] + NH₃ → [vacancy] + CuCl₂(NH₃). HSE06-D3(BJ), RPBE and rev-vdW-DF2 are less sure here.", "r²SCAN+rVV10": 2.22, "HSE06-D3(BJ)": 2.32, "rev-vdW-DF2": 1.73, "RPBE": 0.41}, {"member": "NMe₃", "note": "[surface] + NMe₃ → [vacancy] + CuCl₂(NMe₃). HSE06-D3(BJ), RPBE and rev-vdW-DF2 are less sure here.", "r²SCAN+rVV10": 1.99, "HSE06-D3(BJ)": 2.18, "rev-vdW-DF2": 1.53, "RPBE": 0.43}, {"member": "N₂H₄", "note": "[surface] + N₂H₄ → [vacancy] + CuCl₂(N₂H₄). HSE06-D3(BJ), RPBE and rev-vdW-DF2 are less sure here.", "r²SCAN+rVV10": 2.04, "HSE06-D3(BJ)": 2.24, "rev-vdW-DF2": 1.52, "RPBE": 0.28}, {"member": "PEt₃", "note": "[surface] + PEt₃ → [vacancy] + CuCl₂(PEt₃). HSE06-D3(BJ), RPBE and rev-vdW-DF2 are less sure here.", "r²SCAN+rVV10": 1.47, "HSE06-D3(BJ)": 1.66, "rev-vdW-DF2": 0.97, "RPBE": -0.16}, {"member": "PF₃", "note": "[surface] + PF₃ → [vacancy] + CuCl₂(PF₃). HSE06-D3(BJ), RPBE and rev-vdW-DF2 are less sure here.", "r²SCAN+rVV10": 2.7, "HSE06-D3(BJ)": 3.0, "rev-vdW-DF2": 2.26, "RPBE": 0.96}, {"member": "PMe₃", "note": "[surface] + PMe₃ → [vacancy] + CuCl₂(PMe₃). HSE06-D3(BJ), RPBE and rev-vdW-DF2 are less sure here.", "r²SCAN+rVV10": 1.6, "HSE06-D3(BJ)": 1.8, "rev-vdW-DF2": 1.11, "RPBE": -0.1}, {"member": "SMe₂", "note": "[surface] + SMe₂ → [vacancy] + CuCl₂(SMe₂). HSE06-D3(BJ), RPBE and rev-vdW-DF2 are less sure here.", "r²SCAN+rVV10": 2.15, "HSE06-D3(BJ)": 2.35, "rev-vdW-DF2": 1.62}, {"member": "THF", "note": "[surface] + THF → [vacancy] + CuCl₂(THF). HSE06-D3(BJ), RPBE and rev-vdW-DF2 are less sure here.", "r²SCAN+rVV10": 2.55, "HSE06-D3(BJ)": 2.67, "rev-vdW-DF2": 2.11, "RPBE": 0.91}, {"member": "TMEDA", "note": "[surface] + TMEDA → [vacancy] + CuCl₂(TMEDA). HSE06-D3(BJ), RPBE and rev-vdW-DF2 are less sure here.", "r²SCAN+rVV10": 1.54, "HSE06-D3(BJ)": 1.77, "rev-vdW-DF2": 1.14, "RPBE": 0.31}, {"member": "dmpe", "note": "[surface] + dmpe → [vacancy] + CuCl₂(dmpe). HSE06-D3(BJ), RPBE and rev-vdW-DF2 are less sure here.", "r²SCAN+rVV10": 1.21, "HSE06-D3(BJ)": 1.42, "rev-vdW-DF2": 0.78, "RPBE": -0.22}, {"member": "en", "note": "[surface] + en → [vacancy] + CuCl₂(en). HSE06-D3(BJ), RPBE and rev-vdW-DF2 are less sure here.", "r²SCAN+rVV10": 1.63, "HSE06-D3(BJ)": 1.79, "rev-vdW-DF2": 1.23, "RPBE": 0.17}, {"member": "py", "note": "[surface] + pyridine → [vacancy] + CuCl₂(py). HSE06-D3(BJ), RPBE and rev-vdW-DF2 are less sure here.", "r²SCAN+rVV10": 2.06, "HSE06-D3(BJ)": 2.16, "rev-vdW-DF2": 1.57, "RPBE": 0.37}]}, {"quantity": "the energy of the whole removal from the bulk crystal, in eV", "methods_and_checks": ["A model of a step in thermal atomic layer etching. Materials and reagents are varied systematically, so this pair needn't be a known or workable etch. Each value is the energy of its equation's right side less the left, so a large positive one is a very unfavourable step. What isn't in square brackets is a gas. Each gas is the one written molecule, though some would condense or form dimers, as those of Al and Ga do strongly. Plane-wave PAW DFT, with no zero-point terms. Learned potentials proposed the structures, r²SCAN+rVV10 converged them, and any other method is a single point on those. RPBE has no dispersion term, so can put a state that dispersion binds, as it does a large adsorbed molecule, far too high. This sort of step hasn't been checked against measurements on surfaces. With two or more ligands on the atom, one search alone can miss a far lower form. "], "members": [{"member": "CH₃CN", "note": "[Cu's share of the crystal] + CH₃CN → CuCl₂(CH₃CN). Its own record lists a doubt.", "r²SCAN+rVV10": 1.04, "HSE06-D3(BJ)": 1.13, "rev-vdW-DF2": 0.84, "RPBE": 0.01}, {"member": "CNCH₃", "note": "[Cu's share of the crystal] + CNCH₃ → CuCl₂(CNCH₃). Its own record lists a doubt.", "r²SCAN+rVV10": 0.59, "HSE06-D3(BJ)": 0.77, "rev-vdW-DF2": 0.35, "RPBE": -0.48}, {"member": "CO", "note": "[Cu's share of the crystal] + CO → CuCl₂(CO).", "r²SCAN+rVV10": 1.21, "HSE06-D3(BJ)": 1.51, "rev-vdW-DF2": 0.93, "RPBE": 0.08}, {"member": "DME", "note": "[Cu's share of the crystal] + DME → CuCl₂(DME).", "r²SCAN+rVV10": 0.83, "HSE06-D3(BJ)": 0.98, "rev-vdW-DF2": 0.79, "RPBE": 0.3}, {"member": "NH₃", "note": "[Cu's share of the crystal] + NH₃ → CuCl₂(NH₃).", "r²SCAN+rVV10": 0.67, "HSE06-D3(BJ)": 0.73, "rev-vdW-DF2": 0.5, "RPBE": -0.32}, {"member": "NMe₃", "note": "[Cu's share of the crystal] + NMe₃ → CuCl₂(NMe₃).", "r²SCAN+rVV10": 0.44, "HSE06-D3(BJ)": 0.58, "rev-vdW-DF2": 0.31, "RPBE": -0.3}, {"member": "N₂H₄", "note": "[Cu's share of the crystal] + N₂H₄ → CuCl₂(N₂H₄).", "r²SCAN+rVV10": 0.48, "HSE06-D3(BJ)": 0.64, "rev-vdW-DF2": 0.3, "RPBE": -0.45}, {"member": "PEt₃", "note": "[Cu's share of the crystal] + PEt₃ → CuCl₂(PEt₃).", "r²SCAN+rVV10": -0.09, "HSE06-D3(BJ)": 0.06, "rev-vdW-DF2": -0.26, "RPBE": -0.88}, {"member": "PF₃", "note": "[Cu's share of the crystal] + PF₃ → CuCl₂(PF₃).", "r²SCAN+rVV10": 1.15, "HSE06-D3(BJ)": 1.4, "rev-vdW-DF2": 1.03, "RPBE": 0.24}, {"member": "PMe₃", "note": "[Cu's share of the crystal] + PMe₃ → CuCl₂(PMe₃).", "r²SCAN+rVV10": 0.05, "HSE06-D3(BJ)": 0.21, "rev-vdW-DF2": -0.12, "RPBE": -0.82}, {"member": "SMe₂", "note": "[Cu's share of the crystal] + SMe₂ → CuCl₂(SMe₂).", "r²SCAN+rVV10": 0.6, "HSE06-D3(BJ)": 0.75, "rev-vdW-DF2": 0.39, "RPBE": -0.31}, {"member": "THF", "note": "[Cu's share of the crystal] + THF → CuCl₂(THF).", "r²SCAN+rVV10": 1.0, "HSE06-D3(BJ)": 1.07, "rev-vdW-DF2": 0.88, "RPBE": 0.18}, {"member": "TMEDA", "note": "[Cu's share of the crystal] + TMEDA → CuCl₂(TMEDA).", "r²SCAN+rVV10": -0.01, "HSE06-D3(BJ)": 0.17, "rev-vdW-DF2": -0.09}, {"member": "dmpe", "note": "[Cu's share of the crystal] + dmpe → CuCl₂(dmpe).", "r²SCAN+rVV10": -0.35, "HSE06-D3(BJ)": -0.17, "rev-vdW-DF2": -0.44, "RPBE": -0.94}, {"member": "en", "note": "[Cu's share of the crystal] + en → CuCl₂(en).", "r²SCAN+rVV10": 0.08, "HSE06-D3(BJ)": 0.19, "rev-vdW-DF2": 0.0, "RPBE": -0.55}, {"member": "py", "note": "[Cu's share of the crystal] + pyridine → CuCl₂(py).", "r²SCAN+rVV10": 0.5, "HSE06-D3(BJ)": 0.57, "rev-vdW-DF2": 0.35, "RPBE": -0.36}]}]}